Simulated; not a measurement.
{"formula": "In4SnS7", "space_group": "Pc", "property": "orbital make-up of the electronic states", "method": {"name": "r²SCAN+rVV10, with Löwdin's projections of the states", "program": "our DFT code", "known_error": "In our tests on 61 crystals, our DFT code and VASP agreed within 0.05 eV on a centre and 1 point on a share nine times in ten, but another choice of orbitals often changes a share by 10 to 60% of itself, and typically moves a centre by 0.1 eV, or by 0.3 for an early metal's d and 0.7 for a metal's p."}, "notes": ["Our DFT code projects the states on free atoms' orbitals, made orthogonal by Löwdin's method, and our own script averages over energy, so counts and shares are approximate.", "A shell's centre is the mean energy of the middle 80% of its filled states, over all its element's atoms, and its marks are the means around their 10% and 90% points. Its count includes its share of the bonds, so a formally empty shell has one too.", "Energies are from the valence-band top, and states are counted down to −17 eV. A shell may have gaps between its marks, so its centre is a mean and needn't be a level. Weight in a distant band can pull a mark far out, and the centre too.", "The shares of the highest filled and the lowest empty state are means over any states that are degenerate with them. Those within 0.3 eV can differ, since a flatter band nearby can outweigh that state.", "The rest of the states lies in shells that aren't named, such as most elements' outer s, or in no orbital, as between the atoms.", "These states are calculated without spin–orbit coupling, which would split In 5p and Sn 5p.", "The remaining notes are on the crystal's structure and ground state.", "The gap in r²SCAN+rVV10 is typically 20 to 30% too narrow, by our tests."], "structure": {"cell": {"a": 7.735, "b": 6.812, "c": 13.217, "beta": 108.24}, "sites": [["In", "2a", 0, 0.071, 0], ["In", "2a", 0.2598, 0.415, 0.5164], ["In", "2a", 0.3919, 0.26, 0.2541], ["In", "2a", 0.5151, 0.0849, 0.0058], ["Sn", "2a", 0.8715, 0.3522, 0.2113], ["S", "2a", 0.1021, 0.0708, 0.2003], ["S", "2a", 0.2178, 0.2536, 0.9284], ["S", "2a", 0.3756, 0.3972, 0.7071], ["S", "2a", 0.506, 0.2631, 0.4535], ["S", "2a", 0.6303, 0.0727, 0.2047], ["S", "2a", 0.7421, 0.2934, 0.9684], ["S", "2a", 0.9619, 0.2643, 0.4304]], "relaxed_in": "r²SCAN+rVV10", "starting_structure": "a guess, made by putting other elements into another crystal's structure, and relaxing or resizing it with learned potentials"}, "values": {"filled_shells": {"In 5s": {"electrons_per_atom": 0.9, "centre_eV": -6.21, "lower_mark_eV": -12.7, "upper_mark_eV": -3.6}, "In 5p": {"electrons_per_atom": 1.5, "centre_eV": null, "lower_mark_eV": null, "upper_mark_eV": -1.6}, "Sn 5s": {"electrons_per_atom": 1.8, "centre_eV": -4.74, "lower_mark_eV": -7.5, "upper_mark_eV": -0.3}, "Sn 5p": {"electrons_per_atom": 1.6, "centre_eV": null, "lower_mark_eV": null, "upper_mark_eV": -0.3}, "S 3p": {"electrons_per_atom": 4.6, "centre_eV": -2.22, "lower_mark_eV": -5.0, "upper_mark_eV": -0.6}}, "shares_within_0.3_eV_of_the_valence_band_top_percent": {"S 3p": 71, "Sn 5s": 14, "Sn 5p": 10, "In 5p": 2, "the rest": 2}, "shares_within_0.3_eV_of_the_conduction_band_bottom_percent": {"In 5s": 43, "S 3p": 31, "In 5p": 5, "Sn 5p": 4, "Sn 5s": 1, "the rest": 16}, "shares_of_the_highest_filled_state_percent": {"S 3p": 66, "Sn 5s": 17, "Sn 5p": 12, "In 5p": 2, "the rest": 3}, "shares_of_the_lowest_empty_state_percent": {"In 5s": 48, "S 3p": 31, "In 5p": 3, "Sn 5s": 1, "Sn 5p": 1, "the rest": 16}}, "ground_state": {"method": "r²SCAN+rVV10", "program": "our DFT code", "energy_above_hull_meV_per_atom": 65, "magnetic_order": "none"}, "notes_on_the_results": {"notes": ["Part of In 5p lies far down, among the s bands, which pull its lower mark down to −12.6 eV, and can pull its centre too, which comes out at −5.54 eV, so neither is given as a value.", "Part of Sn 5p lies far down, among the s bands, which pull its lower mark down to −10.7 eV, and can pull its centre too, which comes out at −2.76 eV, so neither is given as a value."]}, "run_times": {"this_property": ["Our DFT code, r²SCAN+rVV10 single point with density of states (24 atoms, 48 k-points, 320-point k-mesh for the density of states): 3.1 min on 16 vCPUs (AMD EPYC)."]}}